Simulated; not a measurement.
{"subject": "Diffusion of the Co vacancy along the coincidence interface of Si-terminated CoSi2(111) with N-terminated WC-type TaN(0001)", "series": ["Vacancies, alone or with a guest, diffusing along the coincidence interface of Si-terminated CoSi2(111) with N-terminated WC-type TaN(0001), in which the moving element changes", "Diffusion of the Co vacancy along interfaces of CoSi2 (fluorite), in which the liner or cap changes"], "method": "Plane-wave PAW r²SCAN, at a cutoff of 510 eV, with no spin–orbit coupling, zero-point energy, tunnelling or entropy. The periodic cell has 189 sites and one defect, 9.9 Å from its images. Its size is fixed, as are the atoms at its second interface, 15.2 Å away through the CoSi2 and 9.9 Å on the other side. The perfect crystal's cell has 96 sites, and meshes that are about as dense. A learned potential proposed the defect's forms and the hops between them, some of several atoms at once, from 4.5 Å into the CoSi2, where heights are negative, to 1.0 Å beyond the interface. An optimiser of ours then relaxed on r²SCAN's forces the forms that might be lowest, and the forms and saddles of the lowest routes, aiming at 0.03 eV/Å, on 4 k-points and with a Gaussian smearing of 0.25 eV. Those runs had no spin. For some lesser hop it found only a path that stays under the route's top, and no saddle. Hops in which atoms pass from site to site in a ring round the cell, or that take an antisite about half its width from the rest of the defect, were left out. Each relaxed hop was traced from end to end, in steps that move no atom by more than about 1 Å, so a short one may have no points but its ends and its top. No frequencies were calculated. Each energy is a single point on 28 k-points, with a search for lower electronic states, extrapolated from a smearing of 0.15 eV. There the program solves a few k-points and interpolates to the rest, and the search's trials take a coarser mesh. The other methods are such single points on r²SCAN's deciding structures, on 28 k-points, scaled to their own volume of CoSi2: PBEsol (480 eV, lengths × 0.9993) and RPBE (480 eV, lengths × 1.0144). Lengths, charges and moments are r²SCAN's. A route is a chain of hops that carries the defect on without end, at least partly along the named direction, and its migration barrier is its highest point over that defect's lowest form. Either element could hop into the vacancy, making antisites near it (up to three in the search's starts), so the defect is any such group that lacks one Co atom, and it travels whole. Routes that need a second vacancy are left out. The clean interface has the crystal's composition, and a strongly bound defect may mean that a real one doesn't. Each migration barrier counts from the lowest state in its own cell, so where the interface binds the mover it can have a higher one than the crystal and still carry more.", "known_errors": "In random cases without a gap, a second search, twice as hard and on another potential, changed the easiest direction's value by 0.03 eV on average (2% of the mean value), and by over 0.1 eV in 4 of 32, and the other direction's by 0.02 eV on average (1% of the mean value), and by over 0.1 eV in 3 of 32. In tests, mostly of metals' grain boundaries, a new search in a cell of about twice the area changed the easiest direction's value by 0.15 eV on average (8% of the mean value), and by over 0.1 eV in 7 of 12, and the other direction's by 0.13 eV on average (6% of the mean value), and by over 0.1 eV in 3 of 11. One ordered boundary or interface at 0 K isn't a real one, which is more disordered and has many routes. ", "lab_check": "This sort missed its lab check, of activation energies along wires' interfaces. Differences between liners or caps were off by 0.39 eV, or 128% of their measured size. Real liners and caps are often amorphous, and ours are crystals.", "clean_interface": {"method": "r²SCAN", "surface_cells_of_wire_and_partner": [7, 12], "angle_between_their_shortest_lattice_vectors_deg": 10.9, "wire_strain_percent": 0, "partner_principal_strains_percent": [-2.2, -2.2], "wire_thickness_A": 15.2, "partner_thickness_A": 9.9, "wire_atoms_in_a_full_layer": 21, "wire_atoms_added_at_the_interface": 0, "wires_outer_layers": [{"atoms": 21, "spacing_from_the_partners_first_layer_A": 2.14}], "pairs_across_the_interface": {"Co-N": {"shortest_A": 2.03, "within_2.36_A": {"pairs_per_nm2": 7.0, "mean_A": 2.12}}, "Co-Ta": {"shortest_A": 3.08, "within_3.55_A": {"pairs_per_nm2": 3.5, "mean_A": 3.29}}, "Si-N": {"shortest_A": 1.7, "within_2.18_A": {"pairs_per_nm2": 14.0, "mean_A": 1.8}}, "Si-Ta": {"shortest_A": 2.53, "within_3.37_A": {"pairs_per_nm2": 12.8, "mean_A": 3.0}}}, "a_layer_of_the_wire": "It has 3 planes, over which its values are means. The outermost plane is 1.38 Å from the partner's first layer.", "work_of_parting_one_layer_within_the_wire_J_m2": 3.07, "found_by": "learned potentials' searches over translations and the number of the wire's formula units, with the lowest forms relaxed in r²SCAN. The orientation and termination were chosen, and the interface was kept sharp."}, "in_the_perfect_crystal": [{"defect": "the Co vacancy", "searched": {"PET-OMAT": {"starts": 76, "forms": 35, "paths": 218}, "r²SCAN": {"forms": 7, "paths": 2, "further_tops_looked_at": 4}}, "forms": [{"form": "A", "emptiest_Co_site_before_it_was_emptied": {"neighbours_A": {"Si": [2.3, 2.3, 2.3, 2.3, 2.3, 2.3, 2.3, 2.3]}, "next_atom_beyond_those_A": 3.76, "Voronoi_volume_A3": 10.6}, "nearest_atom_to_that_site_now_A": 2.27, "over_the_lowest_form_eV": {"r²SCAN": 0.0}}, {"form": "B", "emptiest_Co_site_before_it_was_emptied": {"neighbours_A": {"Si": [2.3, 2.3, 2.3, 2.3, 2.3, 2.3, 2.3, 2.3]}, "next_atom_beyond_those_A": 3.76, "Voronoi_volume_A3": 10.6}, "nearest_atom_to_that_site_now_A": 2.27, "host_atoms_well_off_their_sites": 1, "over_the_lowest_form_eV": {"r²SCAN": 1.42}}, {"form": "C", "antisites": ["Si on Co, 4.4 Å from the empty site"], "element_of_the_empty_site": "Si", "emptiest_Si_site_before_it_was_emptied": {"neighbours_A": {"Co": [2.3, 2.3, 2.3, 2.3], "Si": [2.66, 2.66, 2.66, 2.66, 2.66, 2.66]}, "next_atom_beyond_those_A": 3.76, "Voronoi_volume_A3": 13.5}, "nearest_atom_to_that_site_now_A": 2.15, "over_the_lowest_form_eV": {"r²SCAN": 2.16}}, {"form": "D", "antisites": ["Co on Si, 2.3 Å from the empty site", "Si on Co, 3.8 Å from the empty site"], "element_of_the_empty_site": "Co", "emptiest_Co_site_before_it_was_emptied": {"neighbours_A": {"Si": [2.3, 2.3, 2.3, 2.3, 2.3, 2.3, 2.3, 2.3]}, "next_atom_beyond_those_A": 3.76, "Voronoi_volume_A3": 10.6}, "nearest_atom_to_that_site_now_A": 1.95, "over_the_lowest_form_eV": {"r²SCAN": 2.42}}, {"form": "E", "antisites": ["Si on Co, 3.8 Å from the empty site"], "atoms_between_sites": ["Co"], "element_of_the_empty_site": "Co", "emptiest_Co_site_before_it_was_emptied": {"neighbours_A": {"Si": [2.3, 2.3, 2.3, 2.3, 2.3, 2.3, 2.3, 2.3]}, "next_atom_beyond_those_A": 3.76, "Voronoi_volume_A3": 10.6}, "nearest_atom_to_that_site_now_A": 2.16, "host_atoms_well_off_their_sites": 1, "over_the_lowest_form_eV": {"r²SCAN": 2.59}}, {"form": "F", "antisites": ["Si on Co, 2.3 Å from the empty site", "Si on Co, 2.3 Å from the empty site"], "atoms_between_sites": ["Co"], "element_of_the_empty_site": "Si", "emptiest_Si_site_before_it_was_emptied": {"neighbours_A": {"Co": [2.3, 2.3, 2.3, 2.3], "Si": [2.66, 2.66, 2.66, 2.66, 2.66, 2.66]}, "next_atom_beyond_those_A": 3.76, "Voronoi_volume_A3": 13.5}, "nearest_atom_to_that_site_now_A": 1.96, "host_atoms_well_off_their_sites": 1, "over_the_lowest_form_eV": {"r²SCAN": 2.94}}, {"form": "G", "emptiest_Co_site_before_it_was_emptied": {"neighbours_A": {"Si": [2.3, 2.3, 2.3, 2.3, 2.3, 2.3, 2.3, 2.3]}, "next_atom_beyond_those_A": 3.76, "Voronoi_volume_A3": 10.6}, "nearest_atom_to_that_site_now_A": 2.26, "host_atoms_well_off_their_sites": 2, "over_the_lowest_form_eV": {"r²SCAN": 3.37}}], "main_hops": [{"hop": 1, "between_forms": ["A", "B"], "atoms_that_move_A": [["Co", 2.55]], "Co_at_the_top": {"neighbours_A": {"Si": [2.13, 2.14, 2.16, 2.17]}, "next_atom_beyond_those_A": 2.74, "Voronoi_volume_A3": 13.2, "Bader_charge_e": -0.87}, "top_over_its_two_ends_eV": {"r²SCAN": [2.63, 1.2]}, "top_over_the_lowest_form_eV": {"r²SCAN": 2.63}}], "lowest_route_in_any_direction": {"hops_in_a_repeat": 2, "repeat_A": 3.76, "highest_hop": 1, "migration_barrier_eV": {"r²SCAN": 2.63, "PBEsol": 2.56, "RPBE": 2.32}}}], "at_the_interface": [{"defect": "the Co vacancy", "searched": {"PET-OMAT": {"starts": 793, "forms": 377, "paths": 837}, "r²SCAN": {"forms": 37, "paths": 18, "further_tops_looked_at": 15}}, "forms": [{"form": "A", "emptiest_Co_site_before_it_was_emptied": {"height_A": -0.99, "neighbours_A": {"N": [2.14, 2.19], "Si": [2.29, 2.34, 2.36, 2.38, 2.45, 2.58]}, "next_atom_beyond_those_A": 2.87, "Voronoi_volume_A3": 10.7}, "nearest_atom_to_that_site_now_A": 1.84, "host_atoms_well_off_their_sites": 3, "over_the_lowest_form_eV": {"r²SCAN": 0.0}}, {"form": "B", "emptiest_Co_site_before_it_was_emptied": {"height_A": -0.99, "neighbours_A": {"N": [2.14, 2.19], "Si": [2.29, 2.34, 2.36, 2.38, 2.45, 2.58]}, "next_atom_beyond_those_A": 2.87, "Voronoi_volume_A3": 10.7}, "nearest_atom_to_that_site_now_A": 1.87, "host_atoms_well_off_their_sites": 2, "over_the_lowest_form_eV": {"r²SCAN": 0.1}}, {"form": "C", "emptiest_Co_site_before_it_was_emptied": {"height_A": -2.11, "neighbours_A": {"Si": [2.13, 2.26, 2.27, 2.28, 2.33, 2.33, 2.36]}, "next_atom_beyond_those_A": 3.01, "Voronoi_volume_A3": 11.6}, "nearest_atom_to_that_site_now_A": 1.77, "host_atoms_well_off_their_sites": 2, "over_the_lowest_form_eV": {"r²SCAN": 0.11}}, {"form": "D", "emptiest_Co_site_before_it_was_emptied": {"height_A": -2.11, "neighbours_A": {"Si": [2.13, 2.26, 2.27, 2.28, 2.33, 2.33, 2.36]}, "next_atom_beyond_those_A": 3.01, "Voronoi_volume_A3": 11.6}, "nearest_atom_to_that_site_now_A": 1.75, "host_atoms_well_off_their_sites": 5, "over_the_lowest_form_eV": {"r²SCAN": 0.17}}, {"form": "E", "emptiest_Co_site_before_it_was_emptied": {"height_A": -2.11, "neighbours_A": {"Si": [2.13, 2.26, 2.27, 2.28, 2.33, 2.33, 2.36]}, "next_atom_beyond_those_A": 3.01, "Voronoi_volume_A3": 11.6}, "nearest_atom_to_that_site_now_A": 1.73, "host_atoms_well_off_their_sites": 3, "over_the_lowest_form_eV": {"r²SCAN": 0.18}}, {"form": "F", "emptiest_Co_site_before_it_was_emptied": {"height_A": -1.12, "neighbours_A": {"N": [2.12, 2.45], "Si": [2.25, 2.3, 2.35, 2.38, 2.47, 2.5, 2.58]}, "next_atom_beyond_those_A": 2.99, "Voronoi_volume_A3": 10.8}, "nearest_atom_to_that_site_now_A": 2.22, "host_atoms_well_off_their_sites": 1, "over_the_lowest_form_eV": {"r²SCAN": 0.23}}, {"form": "G", "emptiest_Co_site_before_it_was_emptied": {"height_A": -1.94, "neighbours_A": {"Si": [2.16, 2.21, 2.23, 2.33, 2.33, 2.34, 2.39]}, "next_atom_beyond_those_A": 2.96, "Voronoi_volume_A3": 11.5}, "nearest_atom_to_that_site_now_A": 1.92, "host_atoms_well_off_their_sites": 1, "over_the_lowest_form_eV": {"r²SCAN": 0.25}}, {"form": "H", "emptiest_Co_site_before_it_was_emptied": {"height_A": -2.11, "neighbours_A": {"Si": [2.13, 2.26, 2.27, 2.28, 2.33, 2.33, 2.36]}, "next_atom_beyond_those_A": 3.01, "Voronoi_volume_A3": 11.6}, "nearest_atom_to_that_site_now_A": 1.77, "host_atoms_well_off_their_sites": 1, "over_the_lowest_form_eV": {"r²SCAN": 0.36}}, {"form": "I", "emptiest_Co_site_before_it_was_emptied": {"height_A": -1.47, "neighbours_A": {"N": [2.19], "Si": [2.29, 2.31, 2.31, 2.32, 2.34, 2.34, 2.35]}, "next_atom_beyond_those_A": 3.17, "Voronoi_volume_A3": 10.8}, "nearest_atom_to_that_site_now_A": 1.98, "host_atoms_well_off_their_sites": 4, "over_the_lowest_form_eV": {"r²SCAN": 0.36}}, {"form": "J", "emptiest_Co_site_before_it_was_emptied": {"height_A": -1.94, "neighbours_A": {"Si": [2.16, 2.21, 2.23, 2.33, 2.33, 2.34, 2.39]}, "next_atom_beyond_those_A": 2.96, "Voronoi_volume_A3": 11.5}, "nearest_atom_to_that_site_now_A": 1.74, "host_atoms_well_off_their_sites": 4, "over_the_lowest_form_eV": {"r²SCAN": 0.38}}, {"form": "K", "emptiest_Co_site_before_it_was_emptied": {"height_A": -1.94, "neighbours_A": {"Si": [2.16, 2.21, 2.23, 2.33, 2.33, 2.34, 2.39]}, "next_atom_beyond_those_A": 2.96, "Voronoi_volume_A3": 11.5}, "nearest_atom_to_that_site_now_A": 1.79, "host_atoms_well_off_their_sites": 3, "over_the_lowest_form_eV": {"r²SCAN": 0.43}}, {"form": "L", "emptiest_Co_site_before_it_was_emptied": {"height_A": -1.94, "neighbours_A": {"Si": [2.16, 2.21, 2.23, 2.33, 2.33, 2.34, 2.39]}, "next_atom_beyond_those_A": 2.96, "Voronoi_volume_A3": 11.5}, "nearest_atom_to_that_site_now_A": 1.73, "host_atoms_well_off_their_sites": 1, "over_the_lowest_form_eV": {"r²SCAN": 0.43}}], "main_hops": [{"hop": 1, "between_forms": ["E", "F"], "atoms_that_move_A": [["Co", 2.49], ["Si", 1.35]], "Co_at_the_top": {"height_A": -2.26, "neighbours_A": {"Si": [2.19, 2.2, 2.27, 2.32]}, "next_atom_beyond_those_A": 2.77, "Voronoi_volume_A3": 13.4, "Bader_charge_e": -0.46}, "top_over_its_two_ends_eV": {"r²SCAN": [1.09, 1.04]}, "top_over_the_lowest_form_eV": {"r²SCAN": 1.27}}, {"hop": 2, "between_forms": ["G", "K"], "atoms_that_move_A": [["Co", 2.17], ["Si", 0.88]], "Co_at_the_top": {"height_A": -2.41, "neighbours_A": {"Si": [2.13, 2.14, 2.18, 2.24]}, "next_atom_beyond_those_A": 2.69, "Voronoi_volume_A3": 12.8, "moment_muB": 0.06}, "top_over_its_two_ends_eV": {"r²SCAN": [1.11, 0.93]}, "top_over_the_lowest_form_eV": {"r²SCAN": 1.36}}, {"hop": 3, "between_forms": ["J", "B"], "atoms_that_move_A": [["Co", 2.58], ["Si", 0.95], ["Si", 0.93]], "Co_at_the_top": {"height_A": -2.25, "neighbours_A": {"Si": [2.19, 2.21, 2.28, 2.31]}, "next_atom_beyond_those_A": 2.79, "Voronoi_volume_A3": 13.5, "Bader_charge_e": -0.41, "moment_muB": 0.44}, "top_over_its_two_ends_eV": {"r²SCAN": [1.04, 1.32]}, "top_over_the_lowest_form_eV": {"r²SCAN": 1.42}}, {"hop": 4, "between_forms": ["L", "F"], "atoms_that_move_A": [["Co", 2.62]], "Co_at_the_top": {"height_A": -2.21, "neighbours_A": {"Si": [2.14, 2.14, 2.16, 2.34]}, "next_atom_beyond_those_A": 2.71, "Voronoi_volume_A3": 13.5, "Bader_charge_e": -0.74}, "top_over_its_two_ends_eV": {"r²SCAN": [1.16, 1.36]}, "top_over_the_lowest_form_eV": {"r²SCAN": 1.59}}], "lowest_route_along_[-101]": {"hops_in_a_repeat": 12, "repeat_A": {"[-101]": 7.52, "[1-21]": 6.51}, "highest_hop": 4, "migration_barrier_eV": {"r²SCAN": 1.59, "PBEsol": 1.58, "RPBE": 1.42}}, "lowest_route_along_[1-21]": {"hops_in_a_repeat": 12, "repeat_A": {"[-101]": 7.52, "[1-21]": 6.51}, "highest_hop": 4, "migration_barrier_eV": {"r²SCAN": 1.59, "PBEsol": 1.58, "RPBE": 1.42}}}], "result": {"in the perfect crystal": {"migration_barrier_eV": {"r²SCAN": 2.63, "PBEsol": 2.56, "RPBE": 2.32}}, "along [-101]": {"migration_barrier_eV": {"r²SCAN": 1.59, "PBEsol": 1.58, "RPBE": 1.42}}, "along [1-21]": {"migration_barrier_eV": {"r²SCAN": 1.59, "PBEsol": 1.58, "RPBE": 1.42}}, "segregation_energy_eV_negative_if_bound": {"r²SCAN": -1.28, "PBEsol": -1.17, "RPBE": -1.29}, "easiest_top_over_the_lowest_state_in_the_perfect_crystal_eV": {"r²SCAN": 0.31, "PBEsol": 0.42, "RPBE": 0.12}, "easiest_direction_less_the_perfect_crystal_eV": {"r²SCAN": -1.04, "PBEsol": -0.98, "RPBE": -0.9}, "agreement": "The methods agree on the sign. In r²SCAN, PBEsol and RPBE the migration barrier is lower along the interface. They span 0.14 eV, or 13% of the largest.", "with_the_segregation_energy_counted": {"about": "That difference plus the segregation energy is the change in the activation energy of the flux that this defect carries, while it's dilute and in equilibrium with the perfect crystal. A strongly bound one soon fills its sites, and then gains less. Another defect may carry more.", "easiest_direction_less_the_perfect_crystal_eV": {"r²SCAN": -2.31, "PBEsol": -2.14, "RPBE": -2.2}, "agreement": "The methods agree on the sign. In r²SCAN, PBEsol and RPBE that flux has a lower activation energy along the interface. They span 0.17 eV, or 7% of the largest."}, "log10_rates": {"about": "The common logarithm of (kT/h) exp(−E/kT), per second, with that migration barrier as E. The prefactor is assumed, and entropies and correlation are left out, so it may be off by a few powers of ten. It's for a defect that is already there.", "at_100_C": {"easiest direction": {"r²SCAN": -8.6, "PBEsol": -8.4, "RPBE": -6.3, "spread": 2.3}, "perfect crystal": {"r²SCAN": -22.6, "PBEsol": -21.7, "RPBE": -18.4, "spread": 4.2}}, "at_400_C": {"easiest direction": {"r²SCAN": 1.2, "PBEsol": 1.3, "RPBE": 2.5, "spread": 1.3}, "perfect crystal": {"r²SCAN": -6.5, "PBEsol": -6.0, "RPBE": -4.2, "spread": 2.3}}}}, "structures": {"of": "the Co vacancy, at the interface, relaxed in r²SCAN", "cell_A": [[9.3964, 3.255, 0.0], [-7.5171, 6.51, 0.0], [-0.7754, 0.2275, 25.0582]], "interface_at_z_A": 12.53, "symbols": "Si Si Si Si Si Si Si Si Si Si Si Si Si Si Ta Ta Ta Ta Ta Ta Ta Ta Ta Ta Ta Ta N N N N N N N N N N N N Co Co Co Co Co Co Co Si Si Si Si Si Si Si Si Si Si Si Si Si Si Si Si Si Si Si Si Si Si Si Si Si Si Si Si Si Si Si Si Si Si Si Si Si Si Si Si Si Si Si Si Si Si Si Si Si Si Si Si Si Si Si Si N N N N N N N N N N N N Ta Ta Ta Ta Ta Ta Ta Ta Ta Ta Ta Ta N N N N N N N N N N N N Ta Ta Ta Ta Ta Ta Ta Ta Ta Ta Ta Ta N N N N N N N N N N N N Co Co Co Co Co Co Co Co Co Co Co Co Co Co Co Co Co Co Co Co Co Co Co Co Co Co Co", "lowest_form_A": [[-0.59, 0.9, 23.2], [-2.21, 4.07, 23.35], [-4.24, 7.51, 22.83], [1.65, 4.19, 22.98], [0.08, 7.57, 22.54], [5.31, 4.47, 23.31], [3.68, 7.44, 23.27], [-2.16, 1.92, 24.7], [-4.09, 5.49, 24.52], [1.62, 2.03, 24.68], [-0.27, 5.27, 24.54], [-2.31, 8.39, 24.72], [3.48, 5.18, 24.72], [1.52, 8.48, 24.53], [0.34, 1.65, 20.4], [-3.5, 4.88, 20.4], [-2.52, 2.18, 20.39], [0.32, 9.25, 20.28], [-6.31, 5.42, 20.39], [4.04, 5.92, 20.4], [5.02, 3.21, 20.4], [1.24, 6.48, 20.29], [2.19, 3.77, 20.4], [-4.4, 7.58, 20.32], [-1.62, 7.06, 20.34], [-0.64, 4.39, 20.41], [-1.22, 1.07, 21.62], [-5.1, 4.27, 21.66], [5.32, 4.85, 21.65], [-1.12, 8.68, 21.72], [1.47, 8.1, 21.56], [2.38, 5.4, 21.76], [3.46, 2.63, 21.77], [-0.35, 6.09, 21.67], [0.6, 3.31, 21.8], [-5.9, 7.04, 21.73], [-3.16, 6.54, 21.75], [-2.22, 3.82, 21.66], [6.92, 2.9, 23.79], [-4.01, 3.24, 24.41], [-6.06, 6.5, 23.66], [-0.22, 3.02, 23.9], [-2.21, 6.38, 23.61], [3.49, 3.05, 23.75], [1.75, 6.31, 23.8], [-5.21, 6.05, 1.0], [0.48, 2.76, 1.11], [-1.38, 6.01, 0.99], [4.22, 2.77, 1.09], [2.35, 6.03, 1.04], [0.42, 9.24, 1.05], [6.08, 5.91, 1.46], [0.5, 0.57, 2.64], [-1.38, 3.85, 2.64], [-3.3, 7.04, 2.65], [2.3, 3.82, 2.64], [0.46, 7.09, 2.64], [6.1, 3.76, 2.69], [4.18, 7.12, 2.62], [-3.29, 4.89, 4.1], [2.36, 1.64, 4.17], [0.48, 4.91, 4.12], [-1.4, 8.12, 4.18], [4.22, 4.88, 4.2], [2.33, 8.17, 4.12], [-1.42, 1.63, 4.2], [-5.18, 5.98, 5.67], [0.47, 2.73, 5.73], [-1.4, 5.98, 5.76], [4.22, 2.71, 5.73], [2.35, 5.97, 5.73], [0.48, 9.23, 5.7], [6.11, 5.98, 5.63], [-1.34, 3.8, 7.22], [-3.29, 7.08, 7.22], [2.37, 3.8, 7.16], [0.49, 7.03, 7.26], [6.11, 3.73, 7.24], [4.19, 7.0, 7.19], [0.45, 0.57, 7.22], [-3.33, 4.8, 8.4], [2.31, 1.58, 8.74], [0.45, 4.89, 8.79], [-1.39, 8.19, 8.85], [4.35, 4.91, 8.75], [2.35, 8.12, 8.79], [-1.32, 1.62, 8.78], [0.59, 3.1, 11.47], [-1.15, 6.1, 10.41], [4.37, 2.74, 10.35], [2.56, 6.09, 10.38], [0.53, 9.28, 10.28], [6.3, 5.96, 10.18], [-5.17, 6.02, 10.22], [-1.66, 3.91, 11.66], [-3.17, 6.98, 11.6], [2.86, 4.03, 12.19], [0.46, 7.07, 12.01], [6.51, 3.86, 12.23], [4.5, 7.22, 11.57], [-6.68, 7.12, 11.64], [-1.38, 1.1, 13.14], [-4.99, 4.28, 13.25], [5.32, 4.8, 13.13], [-1.26, 8.77, 13.16], [1.5, 8.06, 13.14], [2.49, 5.32, 13.29], [3.38, 2.78, 13.27], [-0.26, 6.04, 13.24], [0.64, 3.25, 13.25], [-6.05, 7.08, 13.23], [-3.18, 6.57, 13.25], [-2.19, 3.83, 13.28], [0.24, 1.63, 14.54], [-3.46, 4.91, 14.53], [-2.54, 2.2, 14.56], [0.31, 9.22, 14.51], [-6.3, 5.4, 14.49], [4.07, 5.94, 14.54], [4.96, 3.24, 14.56], [1.28, 6.48, 14.58], [2.14, 3.78, 14.67], [-4.46, 7.62, 14.52], [-1.58, 7.08, 14.51], [-0.63, 4.38, 14.54], [-1.29, 1.1, 16.02], [-5.03, 4.34, 16.0], [5.3, 4.88, 16.04], [-1.27, 8.68, 16.01], [1.55, 8.14, 16.0], [2.5, 5.42, 16.06], [3.42, 2.7, 16.06], [-0.33, 5.98, 16.02], [0.57, 3.26, 16.05], [-5.99, 7.05, 16.0], [-3.16, 6.52, 16.0], [-2.21, 3.82, 16.02], [0.28, 1.63, 17.46], [-3.47, 4.88, 17.45], [-2.53, 2.18, 17.47], [0.29, 9.23, 17.42], [-6.28, 5.42, 17.43], [4.06, 5.96, 17.47], [4.99, 3.25, 17.47], [1.24, 6.51, 17.45], [2.17, 3.79, 17.5], [-4.41, 7.59, 17.44], [-1.59, 7.05, 17.43], [-0.66, 4.35, 17.47], [-1.26, 1.11, 18.88], [-5.05, 4.33, 18.91], [5.31, 4.87, 18.92], [-1.27, 8.68, 18.87], [1.55, 8.14, 18.84], [2.49, 5.4, 18.89], [3.44, 2.7, 18.9], [-0.34, 5.98, 18.87], [0.6, 3.27, 18.92], [-5.98, 7.04, 18.89], [-3.16, 6.5, 18.88], [-2.22, 3.81, 18.92], [2.32, 8.2, 1.77], [-1.39, 1.63, 1.9], [-3.3, 4.89, 1.7], [2.37, 1.65, 1.87], [0.46, 4.95, 1.79], [-1.45, 8.14, 1.88], [4.18, 4.9, 1.93], [4.21, 7.08, 4.91], [0.47, 0.57, 4.94], [-1.39, 3.83, 4.93], [-3.27, 7.04, 4.94], [2.34, 3.81, 4.92], [0.48, 7.05, 4.97], [6.09, 3.78, 4.97], [6.17, 5.91, 7.89], [-5.2, 5.95, 7.96], [0.55, 2.76, 8.08], [-1.44, 5.98, 8.15], [4.15, 2.71, 8.13], [2.37, 5.88, 8.12], [0.48, 9.2, 8.01], [-3.16, 5.04, 10.51], [-1.18, 1.66, 11.11], [2.25, 3.84, 10.02], [-1.32, 8.3, 11.22], [4.49, 4.94, 11.02], [2.33, 8.15, 11.13]], "top_of_the_easiest_route_A": [[-0.59, 0.9, 23.2], [-2.21, 4.07, 23.35], [-4.24, 7.51, 22.83], [1.65, 4.19, 22.98], [0.08, 7.57, 22.54], [5.31, 4.47, 23.31], [3.68, 7.44, 23.27], [-2.16, 1.92, 24.7], [-4.09, 5.49, 24.52], [1.62, 2.03, 24.68], [-0.27, 5.27, 24.54], [-2.31, 8.39, 24.72], [3.48, 5.18, 24.72], [1.52, 8.48, 24.53], [0.34, 1.65, 20.4], [-3.5, 4.88, 20.4], [-2.52, 2.18, 20.39], [0.32, 9.25, 20.28], [-6.31, 5.42, 20.39], [4.04, 5.92, 20.4], [5.02, 3.21, 20.4], [1.24, 6.48, 20.29], [2.19, 3.77, 20.4], [-4.4, 7.58, 20.32], [-1.62, 7.06, 20.34], [-0.64, 4.39, 20.41], [-1.22, 1.07, 21.62], [-5.1, 4.27, 21.66], [5.32, 4.85, 21.65], [-1.12, 8.68, 21.72], [1.47, 8.1, 21.56], [2.38, 5.4, 21.76], [3.46, 2.63, 21.77], [-0.35, 6.09, 21.67], [0.6, 3.31, 21.8], [-5.9, 7.04, 21.73], [-3.16, 6.54, 21.75], [-2.22, 3.82, 21.66], [6.92, 2.9, 23.79], [-4.01, 3.24, 24.41], [-6.06, 6.5, 23.66], [-0.22, 3.02, 23.9], [-2.21, 6.38, 23.61], [3.49, 3.05, 23.75], [1.75, 6.31, 23.8], [-5.22, 6.07, 0.99], [0.48, 2.79, 1.11], [-1.38, 6.03, 0.99], [4.22, 2.79, 1.1], [2.35, 6.05, 1.03], [0.41, 9.26, 1.05], [6.07, 5.94, 1.46], [0.49, 0.6, 2.62], [-1.39, 3.88, 2.61], [-3.31, 7.08, 2.64], [2.3, 3.85, 2.65], [0.46, 7.12, 2.63], [6.09, 3.79, 2.69], [4.17, 7.15, 2.63], [-3.31, 4.94, 4.1], [2.35, 1.7, 4.17], [0.46, 4.96, 4.11], [-1.41, 8.18, 4.18], [4.21, 4.93, 4.21], [2.34, 8.21, 4.11], [-1.43, 1.68, 4.18], [-5.19, 6.04, 5.66], [0.44, 2.78, 5.68], [-1.41, 6.03, 5.68], [4.21, 2.77, 5.73], [2.34, 6.03, 5.76], [0.47, 9.27, 5.68], [6.11, 6.04, 5.67], [-1.42, 3.9, 7.15], [-3.3, 7.14, 7.22], [2.31, 3.86, 7.2], [0.51, 7.1, 7.22], [6.14, 3.83, 7.21], [4.21, 7.13, 7.2], [0.43, 0.62, 7.2], [-3.3, 4.96, 8.58], [2.28, 1.67, 8.61], [0.39, 4.94, 8.75], [-1.39, 8.19, 8.78], [4.35, 5.01, 8.5], [2.35, 8.2, 8.82], [-1.4, 1.66, 8.79], [0.4, 2.8, 10.28], [-1.36, 6.04, 10.29], [4.55, 2.68, 10.38], [2.08, 6.19, 10.47], [0.48, 9.26, 10.22], [6.03, 5.82, 10.3], [-5.17, 6.08, 10.23], [-1.55, 3.76, 11.64], [-3.28, 7.03, 11.58], [2.26, 3.84, 12.27], [0.45, 7.02, 12.02], [6.42, 3.8, 12.28], [4.22, 7.06, 11.56], [-6.72, 7.26, 11.69], [-1.39, 1.07, 13.15], [-5.02, 4.24, 13.22], [5.36, 4.79, 13.24], [-1.26, 8.74, 13.16], [1.47, 8.06, 13.14], [2.48, 5.3, 13.32], [3.33, 2.76, 13.3], [-0.27, 6.01, 13.25], [0.73, 3.32, 13.26], [-6.06, 7.07, 13.26], [-3.19, 6.56, 13.23], [-2.15, 3.8, 13.25], [0.25, 1.65, 14.52], [-3.46, 4.88, 14.5], [-2.53, 2.19, 14.56], [0.31, 9.21, 14.52], [-6.3, 5.39, 14.48], [4.07, 5.9, 14.52], [4.94, 3.22, 14.56], [1.28, 6.47, 14.58], [2.16, 3.78, 14.74], [-4.46, 7.59, 14.53], [-1.59, 7.06, 14.51], [-0.61, 4.37, 14.52], [-1.28, 1.09, 16.02], [-5.03, 4.32, 15.99], [5.31, 4.86, 16.04], [-1.27, 8.67, 16.01], [1.56, 8.13, 16.0], [2.51, 5.42, 16.08], [3.43, 2.68, 16.08], [-0.33, 5.97, 16.02], [0.58, 3.25, 16.08], [-6.0, 7.04, 16.0], [-3.16, 6.5, 15.99], [-2.21, 3.81, 16.01], [0.28, 1.62, 17.46], [-3.47, 4.87, 17.44], [-2.53, 2.17, 17.47], [0.3, 9.22, 17.43], [-6.28, 5.42, 17.43], [4.06, 5.96, 17.47], [5.0, 3.24, 17.47], [1.23, 6.51, 17.45], [2.17, 3.78, 17.52], [-4.41, 7.57, 17.45], [-1.59, 7.04, 17.43], [-0.66, 4.34, 17.47], [-1.26, 1.1, 18.88], [-5.05, 4.33, 18.91], [5.31, 4.86, 18.92], [-1.27, 8.67, 18.87], [1.55, 8.14, 18.84], [2.5, 5.41, 18.9], [3.44, 2.7, 18.91], [-0.34, 5.97, 18.87], [0.6, 3.26, 18.93], [-5.98, 7.04, 18.89], [-3.16, 6.49, 18.88], [-2.22, 3.81, 18.92], [2.32, 8.22, 1.77], [-1.4, 1.65, 1.89], [-3.31, 4.92, 1.7], [2.36, 1.68, 1.86], [0.47, 4.97, 1.78], [-1.45, 8.16, 1.88], [4.17, 4.93, 1.93], [4.2, 7.12, 4.93], [0.46, 0.61, 4.91], [-1.42, 3.88, 4.87], [-3.3, 7.11, 4.93], [2.33, 3.87, 4.95], [0.49, 7.1, 4.93], [6.08, 3.84, 4.96], [6.17, 6.04, 7.98], [-5.21, 6.03, 7.96], [0.42, 2.81, 8.01], [-1.41, 6.06, 8.0], [4.18, 2.81, 8.11], [2.32, 5.97, 8.2], [0.48, 9.26, 7.99], [-1.31, 1.55, 11.14], [-3.3, 4.87, 10.76], [2.47, 1.96, 10.78], [-1.26, 8.18, 11.18], [3.38, 4.47, 10.32], [2.33, 8.34, 11.19]]}, "run_times": ["search for forms and paths on the learned potential PET-OMAT, 2 runs (188 atoms): 2,944 to 12,265 s each on 16 vCPUs (AMD EPYC).", "r²SCAN relaxations of forms, paths and saddles in the DFT code, 71 runs (95 to 188 atoms): 52 to 9,547 s each on 8 vCPUs (AMD EPYC, Intel Xeon).", "search for forms and paths on the learned potential PET-OMAT, 18 runs (95 to 188 atoms): 4 to 1,683 s each on 8 vCPUs (AMD EPYC, Intel Xeon).", "r²SCAN single point, with a search for lower electronic states, in the DFT code, 12 runs (188 atoms): 69 to 127 s each on one H100.", "r²SCAN single point, with a search for lower electronic states, in the DFT code, 4 runs (188 atoms): 1,484 to 6,398 s each on 16 vCPUs (Intel Xeon).", "PBEsol stresses of the perfect crystal, for its lattice, in the DFT code (3 atoms): 6 s on 16 vCPUs (AMD EPYC).", "PBEsol single point, with a search for lower electronic states, in the DFT code (188 atoms): 744 s on 16 vCPUs (AMD EPYC).", "PBEsol single point, with a search for lower electronic states, in the DFT code, 2 runs (188 to 189 atoms): 29 to 33 s each on one H100.", "RPBE stresses of the perfect crystal, for its lattice, in the DFT code (3 atoms): 6 s on 16 vCPUs (AMD EPYC).", "RPBE single point, with a search for lower electronic states, in the DFT code (188 atoms): 538 s on 16 vCPUs (Intel Xeon).", "RPBE single point, with a search for lower electronic states, in the DFT code (188 atoms): 30 s on one H100.", "r²SCAN single point, with a search for lower electronic states, in the DFT code, 2 runs (95 to 189 atoms): 33 to 76 s each on one H200.", "RPBE single point, with a search for lower electronic states, in the DFT code (189 atoms): 30 s on one H200.", "r²SCAN single point, with a search for lower electronic states, in the DFT code, 8 runs (95 to 96 atoms): 340 to 666 s each on 8 vCPUs (AMD EPYC).", "r²SCAN single point, with a search for lower electronic states, in the DFT code, in which at least one calculation stopped for want of memory (95 atoms): 644 s on 8 vCPUs (AMD EPYC).", "PBEsol single point, with a search for lower electronic states, in the DFT code, 3 runs (95 to 96 atoms): 219 to 252 s each on 8 vCPUs (AMD EPYC).", "RPBE single point, with a search for lower electronic states, in the DFT code, 3 runs (95 to 96 atoms): 174 to 277 s each on 8 vCPUs (AMD EPYC)."]}